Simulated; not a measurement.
{"formula": "ScHfNi", "space_group": "Pnma", "property": "Bader charges", "method": {"name": "r²SCAN, with Bader's analysis of the density", "program": "our DFT code", "known_error": "In our tests on over 100 crystals, our DFT code's and VASP's mean charges of an element differed by 0.01 e in the median, and by about 0.3 e at most, in perchlorates, where our DFT code's match a calculation with all the electrons."}, "notes": ["A Bader charge is not an oxidation state: in a salt it's usually smaller, and in an alloy it also counts how the atoms share the space.", "Our own script averages the atoms' charges, and gives any maximum of the density on a bond between two like atoms of a non-metal or metalloid to those atoms.", "Electrons between the atoms, as in an electride, count as an atom's unless the density has a maximum there.", "The values leave out spin–orbit coupling."], "structure": {"cell": {"a": 6.428, "b": 4.498, "c": 7.668}, "sites": [["Sc", "4c", 0.0187, 0.25, 0.1758], ["Hf", "4c", 0.1461, 0.25, 0.5855], ["Ni", "4c", 0.2591, 0.25, 0.9118]], "relaxed_in": "r²SCAN", "starting_structure": "a guess, made by putting other elements into another crystal's structure, and relaxing or resizing it with learned potentials"}, "values": {"mean_charges_e": {"Sc": 1.43, "Hf": 0.99, "Ni": -2.42}, "mean_basin_volumes_Å3": {"Sc": 12.2, "Hf": 17.8, "Ni": 25.5}}, "ground_state": {"method": "r²SCAN", "program": "our DFT code", "energy_above_hull_meV_per_atom": 0, "magnetic_order": "none"}, "run_times": {"this_property": ["Our DFT code, r²SCAN single point with Bader charges (12 atoms, 400 k-points): 73 s on 4 vCPUs (AMD EPYC)."]}}